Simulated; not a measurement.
{"material": "amorphous Mg₅₄Al₃₆Si₁₀ oxide", "family": "silicate, aluminate and oxynitride glasses", "design": {"Al": 36, "Mg": 54, "Sr": 0, "La": 0, "Y": 0, "Sc": 0, "Ta": 0, "Ti": 0, "nitrogen": 0}, "nominal_atomic_percent": {"Mg": 23.68, "Al": 15.79, "Si": 4.39, "O": 56.14}, "method": "One small cell of this glass, which a learned potential quenched from the melt. r²SCAN in the DFT code relaxed the atoms without spin, in a cell whose volume the potential had set, and HSE06 was run on the result. A gap lies between a cell's highest filled and lowest empty levels at Γ, so tail and defect states count. The formation energy is from the elements' crystals and O₂ and N₂ molecules, with no correction. The quench is many orders of magnitude faster than any real melt's, and the glass has no hydrogen or pores, so a deposited film may be denser or lighter. This composition may crystallise or unmix when it is really melted.", "check_against_measurements": "None of these values has been checked against measurements.", "atoms_in_the_cell": {"Al": 14, "Mg": 19, "O": 46, "Si": 3}, "shows_crystalline_order": false, "formation_energy_ev_per_atom": -2.963, "r2scan_gap_ev": 3.67, "hse06_gap_ev": 4.726, "relaxation": {"converged": true, "steps": 7, "energy_change_ev": -0.051, "largest_force_left_ev_per_angstrom": 0.021}, "structure_from_the_learned_potential": {"cubic_cell_side_angstrom": 9.849, "positions_angstrom": {"Al": [[4.649, 6.454, 1.188], [9.647, 1.963, 4.462], [3.971, 5.852, 3.967], [1.507, 0.101, 5.837], [9.689, 2.224, 9.644], [9.06, 5.099, 8.916], [4.343, 2.974, 2.541], [7.32, 9.001, 6.497], [1.848, 6.957, 9.161], [9.708, 9.372, 8.468], [5.232, 1.649, 9.688], [2.036, 7.778, 2.108], [3.89, 3.865, 6.864], [6.103, 4.513, 8.869]], "Mg": [[9.659, 7.04, 6.727], [2.4, 3.116, 4.442], [0.009, 4.196, 1.935], [3.707, 9.668, 3.624], [3.222, 7.775, 6.256], [4.899, 8.451, 8.698], [1.075, 3.79, 6.929], [8.865, 9.14, 3.582], [6.597, 2.234, 4.846], [7.823, 2.177, 7.624], [7.455, 1.829, 2.073], [1.642, 1.19, 2.433], [2.464, 9.78, 9.181], [9.078, 7.436, 1.121], [4.757, 0.835, 6.667], [6.837, 4.836, 2.158], [6.034, 6.209, 6.748], [0.963, 6.764, 4.351], [6.242, 7.345, 4.261]], "O": [[7.021, 5.597, 5.201], [3.535, 4.334, 3.249], [4.603, 6.662, 5.374], [8.139, 1.22, 3.768], [5.402, 8.012, 0.676], [0.769, 2.86, 3.255], [6.32, 2.75, 8.879], [1.561, 1.653, 0.196], [8.826, 5.578, 0.72], [8.601, 8.414, 7.571], [1.585, 4.155, 0.618], [8.482, 4.829, 3.25], [8.783, 2.758, 1.133], [6.835, 0.865, 6.458], [6.069, 3.025, 2.844], [8.339, 3.228, 5.428], [7.489, 5.324, 8.131], [2.607, 4.506, 5.852], [2.609, 9.393, 1.865], [5.894, 8.187, 7.125], [5.488, 9.005, 3.19], [7.82, 8.28, 4.984], [2.795, 3.222, 8.215], [4.877, 4.994, 7.734], [5.596, 5.12, 0.564], [7.744, 8.647, 1.866], [9.476, 3.429, 8.332], [5.351, 6.236, 2.818], [0.653, 5.98, 8.246], [1.047, 2.079, 5.813], [8.79, 0.919, 8.921], [0.694, 0.279, 4.158], [1.255, 0.13, 7.627], [3.966, 2.672, 0.717], [4.822, 2.665, 5.968], [0.36, 7.602, 2.668], [4.362, 0.528, 8.666], [6.088, 0.706, 1.075], [2.741, 7.038, 3.548], [0.679, 8.287, 9.703], [2.855, 6.718, 0.841], [3.089, 7.833, 8.278], [3.395, 1.722, 3.296], [1.25, 8.016, 5.824], [9.717, 5.508, 5.49], [3.326, 9.718, 5.614]], "Si": [[2.5, 3.051, 9.803], [8.367, 4.806, 4.862], [6.177, 9.033, 1.728]]}}, "structure_relaxed_by_dft": {"cubic_cell_side_angstrom": 9.849, "positions_angstrom": {"Al": [[4.648, 6.454, 1.182], [9.654, 1.966, 4.463], [3.967, 5.871, 3.952], [1.51, 0.113, 5.832], [9.684, 2.193, 9.638], [9.075, 5.086, 8.917], [4.335, 2.968, 2.554], [7.322, 8.993, 6.504], [1.858, 6.947, 9.145], [9.728, 9.355, 8.447], [5.23, 1.659, 9.692], [2.027, 7.786, 2.081], [3.883, 3.86, 6.874], [6.114, 4.523, 8.86]], "Mg": [[9.677, 7.018, 6.722], [2.401, 3.115, 4.459], [0.013, 4.174, 1.949], [3.694, 9.661, 3.608], [3.209, 7.788, 6.251], [4.904, 8.458, 8.686], [1.066, 3.761, 6.931], [8.855, 9.158, 3.591], [6.611, 2.236, 4.867], [7.832, 2.186, 7.61], [7.453, 1.84, 2.09], [1.631, 1.206, 2.44], [2.461, 9.785, 9.233], [9.065, 7.431, 1.112], [4.739, 0.845, 6.666], [6.806, 4.85, 2.197], [6.027, 6.203, 6.727], [0.959, 6.778, 4.34], [6.23, 7.369, 4.26]], "O": [[7.005, 5.596, 5.183], [3.544, 4.334, 3.269], [4.592, 6.68, 5.361], [8.133, 1.234, 3.784], [5.392, 8.019, 0.671], [0.784, 2.877, 3.278], [6.323, 2.761, 8.888], [1.559, 1.665, 0.203], [8.852, 5.566, 0.717], [8.621, 8.397, 7.554], [1.611, 4.172, 0.653], [8.465, 4.79, 3.243], [8.817, 2.714, 1.147], [6.84, 0.86, 6.468], [6.063, 3.036, 2.839], [8.33, 3.234, 5.453], [7.508, 5.324, 8.124], [2.589, 4.486, 5.879], [2.594, 9.402, 1.824], [5.904, 8.172, 7.127], [5.48, 9.018, 3.183], [7.8, 8.301, 4.974], [2.798, 3.213, 8.234], [4.881, 4.995, 7.73], [5.624, 5.142, 0.558], [7.73, 8.649, 1.865], [9.481, 3.412, 8.346], [5.35, 6.251, 2.809], [0.669, 5.959, 8.239], [1.027, 2.052, 5.826], [8.799, 0.893, 8.904], [0.696, 0.289, 4.137], [1.287, 0.105, 7.634], [3.975, 2.678, 0.727], [4.816, 2.667, 5.973], [0.354, 7.606, 2.654], [4.363, 0.53, 8.676], [6.089, 0.714, 1.077], [2.738, 7.061, 3.528], [0.687, 8.278, 9.702], [2.859, 6.726, 0.831], [3.099, 7.83, 8.275], [3.384, 1.718, 3.299], [1.245, 8.016, 5.816], [9.707, 5.511, 5.461], [3.331, 9.717, 5.603]], "Si": [[2.5, 3.063, 9.821], [8.357, 4.798, 4.857], [6.165, 9.042, 1.723]]}}, "run_times": ["a learned potential's quench at 7 K/ps in LAMMPS, 4 melts to a run, 4 runs (397 to 401 atoms): 6,391 to 6,519 s each on 4 vCPUs (AMD EPYC).", "a learned potential's quench of 6 small cells in LAMMPS (80 atoms): 380 s on 4 vCPUs (AMD EPYC).", "r²SCAN relaxation, 6 runs (77 to 82 atoms): 17 to 39 s each on 16 vCPUs (Intel Xeon).", "r²SCAN single point, 6 runs (77 to 82 atoms): 7 to 8 s each on 16 vCPUs (Intel Xeon).", "HSE06 single point, 6 runs (77 to 82 atoms): 17 to 25 s each on 16 vCPUs (Intel Xeon)."]}